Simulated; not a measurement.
{"material": "R3m InSe(0001) on P2₁/m Bi₂In₄S₉(101)", "family": "junctions of semiconductors and insulators", "design": {"substrate": "Bi2In4S9", "film": "InSe R3m", "fit": 1}, "method": "One abrupt interface between two stoichiometric slabs in vacuum, at 0 K, with the film strained to the substrate. Indices are on the axes of each space group's standard setting. Each crystal was relaxed beforehand in r²SCAN+rVV10 in VASP. The learned potential PET-MAD ranked its faces and endings, and with D3 chose the arrangement, and but for magnetic metals and some other magnets set the film's thinning and inner displacements and each slab's far face, which DFT holds as they are. r²SCAN+rVV10 in our DFT code (PAW, 480 eV, dipole correction) relaxed up to 6 Å on each side of the interface, and the same atoms of each slab alone, for up to three pairs of endings. The values are those of the pair with the highest work of separation less the cost of its two cuts, which is the potential's less what the bare slabs gain in DFT. Band edges are those of the unstrained bulk crystals in HSE06, plus any spin–orbit shift, lined up by the atoms' potentials in each slab's middle, and followed to the interface along any field there. The spin–orbit shifts of Bi₂In₄S₉ are HSE06's own, on that build. They're how far the whole zone's edges move, against the mean potential, when the coupling is turned on. The spin–orbit shifts of InSe are from r²SCAN in VASP.", "check_against_measurements": {"summary": "The valence offsets were compared with published measurements on 103 pairs, whatever face was measured, and the conduction offsets on 40, many of them derived from measured gaps. They were 0.91 and 0.93 eV off (root mean square). Half of the valence offsets were within 0.38 eV, but 19 missed by over 1 eV, and the worst by 3.9 eV. Sorted afterwards, those with a face that is said to be made neutral by a partly filled plane, or with a warning of a field, did no better than predicting no change, and those with a gap of over 6 eV were about 1.2 eV off. The work and the dipole are unchecked. About a fifth of the library was added after this comparison: most of its magnets, ordered alloys and semimetals, every crystal of over 24 atoms, and those with Pr, Nd or a noble gas.", "properties": {"valence offset": {"bar": "missed, with a mean error in a change of 0.92 eV, against a bar of 0.35 and 1.76 for predicting no change", "least_change_taken_as_resolved": "0.95 eV"}, "conduction offset": {"bar": "missed, with a mean error in a change of 0.70 eV, against a bar of 0.35 and 1.42 for predicting no change", "least_change_taken_as_resolved": "0.95 eV"}}}, "known_limit": "Our DFT code often warns that a k-mesh, which is shifted off Γ, lacks the crystal's symmetry. For 107 bulk crystals with that warning, the HSE06 gaps were within 0.1 eV of VASP's. Its effect on the slabs is untested.", "warnings": ["Only those faces of Bi₂In₄S₉ that have small cells were tried, so it may have one of lower energy.", "Nothing tests how far the two crystals would react in time, or whether this interface could be grown. Other faces, endings or oxygen contents can give very different values."], "caution": "Some of these results are doubtful; see the notes after them.", "substrate": {"formula": "Bi2In4S9", "space_group": "P2_1/m", "lattice_lengths_A": [11.127, 3.925, 16.244], "face": "(101)", "cells_in_the_ending": 1, "outer_planes_before_relaxing": "Bi, S at 1.3 Å, S₃ at 1.9 Å, InS at 2.1 Å", "on_the_relaxed_bare_face": "each element's outermost atom lies at a depth of 0.0 Å for Bi, 1.0 Å for S and 2.3 Å for In", "hse06_gap_eV": 2.17, "r2scan_rvv10_gap_without_spin_orbit_coupling_eV": 2.06, "spin_orbit_coupling_included": true, "bare_ionisation_energy_eV": 5.69, "bare_electron_affinity_eV": 3.52}, "film": {"formula": "InSe", "space_group": "R3m", "lattice_lengths_A": [4.022, 4.022, 25.297], "face": "(0001)", "cells_in_the_ending": 1, "outer_planes_before_relaxing": "Se, In at 1.3 Å", "on_the_relaxed_bare_face": "each element's outermost atom lies at a depth of 0.0 Å for Se and 1.3 Å for In", "note": "The lattice lengths are the unstrained crystal's, and the bare levels the strained film's.", "hse06_gap_eV": 1.12, "r2scan_rvv10_gap_without_spin_orbit_coupling_eV": 0.8, "spin_orbit_coupling_included": true, "bare_ionisation_energy_eV": 5.63, "bare_electron_affinity_eV": 4.51}, "fit": "6 cells of InSe(0001) on 1 of Bi₂In₄S₉(101), with [1-210] along [010], in 79.9 Å² and 162 atoms; the film is strained by −2.4% and −2.5% in the plane and +1.8% along its normal", "values": {"valence_offset_eV": -0.08, "conduction_offset_eV": -1.13, "work_of_separation_J_per_m2": 0.2, "shortest_distance_across_A": 3.39, "interface_dipole_eV": -0.15, "alignment": "between types I and II, as the two valence edges are nearly level"}, "standard_errors": {}, "definitions": {"valence_offset_eV": "The film's valence edge less the substrate's.", "conduction_offset_eV": "The film's conduction edge less the substrate's.", "work_of_separation_J_per_m2": "The energy to part the interface into two relaxed slabs, with the film still strained.", "shortest_distance_across_A": "The shortest distance between an atom of the substrate and one of the film.", "interface_dipole_eV": "How far joining raises the film's levels against the substrate's, from where a common vacuum level puts them."}, "search": ["the learned potential PET-MAD, with D3's dispersion, relaxed 32 placings, and has a work of separation of 0.24 J/m² for this one", "Bi₂In₄S₉ ends, before relaxing and in one cell of its face, in Bi, S at 1.3 Å, S₃ at 1.9 Å, InS at 2.1 Å", "InSe ends, before relaxing and in one cell of its face, in Se, In at 1.3 Å"], "other_endings": [], "bonding": "shortest distance across 3.39 Å (Se–Bi, the film's atom first); contacts within 1.17 times their covalent radii and 0.7 Å of both atoms' shortest: none", "structure": {"cell_A": [[3.925, 0.0, 0.0], [0.0, 20.365, 0.0], [0.0, 0.0, 67.2]], "symbols": "Bi S S S S S In Bi In In S In S S S S S S In S In In Bi In S S S S S Bi Bi S S S S S In Bi In In S In S S S S S S In S In In Bi In S S S S S Bi Bi S S S S S In Bi In In S In S S S S S S In S In In Bi In S S S S S Bi Se In In Se Se In In Se Se In In Se Se In In Se Se In In Se Se In In Se Se In In Se Se In In Se Se In In Se Se In In Se Se In In Se Se In In Se Se In In Se Se In In Se Se In In Se Se In In Se Se In In Se Se In In Se", "substrate_atoms": 90, "positions_from_the_learned_potential_A": [[1.0, 9.02, 7.64], [2.97, 10.3, 8.73], [2.94, 0.69, 9.15], [2.94, 14.18, 9.24], [1.01, 7.14, 9.29], [0.97, 17.4, 9.39], [0.98, 19.78, 9.96], [0.98, 12.88, 10.56], [2.93, 16.35, 10.66], [2.96, 8.15, 10.9], [0.98, 3.59, 10.8], [2.94, 2.07, 11.45], [0.99, 9.54, 11.72], [0.98, 14.91, 12.12], [0.98, 0.34, 12.27], [2.95, 6.34, 12.61], [2.94, 12.1, 12.66], [2.94, 17.48, 12.92], [0.98, 4.58, 13.14], [2.94, 3.06, 13.89], [0.98, 18.75, 13.93], [0.98, 10.61, 14.02], [2.94, 14.17, 14.2], [2.94, 7.15, 15.06], [2.94, 9.58, 15.3], [2.94, 20.08, 15.31], [0.98, 12.78, 15.46], [0.98, 5.74, 15.6], [0.98, 17.09, 15.97], [0.98, 1.9, 16.27], [2.94, 18.33, 17.31], [2.94, 3.14, 17.61], [2.94, 14.49, 17.97], [2.94, 7.45, 18.12], [0.98, 0.15, 18.27], [0.98, 10.65, 18.27], [0.98, 13.08, 18.52], [0.98, 6.06, 19.38], [2.94, 9.62, 19.56], [2.94, 1.48, 19.65], [0.98, 17.18, 19.68], [2.94, 15.57, 20.43], [0.98, 2.76, 20.61], [0.98, 8.13, 20.94], [0.98, 13.86, 20.98], [2.94, 19.99, 21.45], [2.94, 5.36, 21.49], [2.94, 10.72, 21.81], [0.98, 18.28, 22.0], [2.94, 16.68, 22.74], [0.98, 12.01, 22.78], [0.98, 3.87, 22.87], [2.94, 7.43, 23.05], [2.94, 0.41, 23.91], [2.94, 2.84, 24.15], [2.94, 13.33, 24.16], [0.98, 6.03, 24.31], [0.98, 19.36, 24.45], [0.98, 10.35, 24.82], [0.98, 15.52, 25.12], [2.94, 11.59, 26.16], [2.94, 16.76, 26.46], [2.94, 7.75, 26.82], [2.94, 0.71, 26.97], [0.98, 13.78, 27.12], [0.98, 3.91, 27.12], [0.98, 6.34, 27.37], [0.98, 19.68, 28.23], [2.94, 2.87, 28.41], [2.94, 15.1, 28.5], [0.98, 10.43, 28.53], [2.94, 8.89, 29.29], [0.98, 16.35, 29.54], [0.98, 1.36, 29.79], [0.98, 7.17, 29.79], [2.95, 13.16, 30.21], [2.94, 18.92, 30.34], [2.94, 3.99, 30.62], [0.98, 11.42, 30.97], [2.94, 9.91, 31.63], [0.98, 5.34, 31.51], [0.98, 17.5, 31.8], [2.94, 0.6, 31.9], [2.95, 14.06, 32.54], [2.94, 16.44, 33.11], [2.94, 6.38, 33.01], [0.98, 19.65, 33.23], [0.98, 12.78, 33.33], [0.97, 3.18, 33.4], [2.93, 4.41, 34.6], [2.91, 15.99, 59.56], [0.95, 14.85, 58.24], [0.94, 14.85, 55.45], [0.94, 12.58, 54.13], [0.94, 14.85, 50.98], [2.91, 13.72, 49.65], [2.9, 13.72, 46.87], [0.94, 14.85, 45.54], [2.91, 13.72, 42.39], [0.94, 12.6, 41.05], [2.91, 16.0, 38.24], [2.91, 13.73, 36.9], [0.95, 19.38, 59.56], [2.91, 18.25, 58.24], [2.9, 18.24, 55.45], [2.9, 15.98, 54.13], [2.91, 18.25, 50.98], [0.94, 17.12, 49.65], [0.94, 17.11, 46.87], [2.9, 18.24, 45.54], [0.94, 17.11, 42.39], [2.91, 15.98, 41.05], [0.95, 19.36, 38.22], [0.95, 17.12, 36.89], [2.91, 2.41, 59.56], [0.95, 1.28, 58.24], [0.94, 1.27, 55.45], [0.94, 19.37, 54.13], [0.94, 1.27, 50.98], [2.91, 0.15, 49.65], [2.9, 0.14, 46.87], [0.94, 1.27, 45.54], [2.91, 0.14, 42.39], [0.94, 19.37, 41.04], [2.92, 2.26, 38.39], [2.92, 0.15, 36.88], [0.95, 5.8, 59.56], [2.91, 4.67, 58.24], [2.9, 4.67, 55.45], [2.9, 2.4, 54.13], [2.91, 4.67, 50.98], [0.94, 3.54, 49.65], [0.94, 3.53, 46.87], [2.9, 4.66, 45.54], [0.94, 3.54, 42.39], [2.91, 2.39, 41.12], [0.95, 5.89, 38.37], [0.96, 3.54, 37.18], [2.91, 9.2, 59.56], [0.95, 8.07, 58.24], [0.94, 8.06, 55.45], [0.94, 5.8, 54.13], [0.94, 8.06, 50.98], [2.91, 6.93, 49.65], [2.9, 6.93, 46.87], [0.94, 8.06, 45.54], [2.91, 6.93, 42.39], [0.94, 5.81, 41.11], [2.91, 9.27, 38.27], [2.91, 6.94, 36.97], [0.95, 12.59, 59.56], [2.91, 11.46, 58.24], [2.9, 11.45, 55.45], [2.9, 9.19, 54.13], [2.91, 11.46, 50.98], [0.94, 10.33, 49.65], [0.94, 10.32, 46.87], [2.9, 11.45, 45.54], [0.94, 10.33, 42.39], [2.91, 9.2, 41.07], [0.95, 12.62, 38.24], [0.95, 10.34, 36.91]], "relaxed_positions_A": [[1.0, 9.02, 7.64], [2.97, 10.3, 8.73], [2.94, 0.69, 9.15], [2.94, 14.18, 9.24], [1.01, 7.14, 9.29], [0.97, 17.4, 9.39], [0.98, 19.78, 9.96], [0.98, 12.88, 10.56], [2.93, 16.35, 10.66], [2.96, 8.15, 10.9], [0.98, 3.59, 10.8], [2.94, 2.07, 11.45], [0.99, 9.54, 11.72], [0.98, 14.91, 12.12], [0.98, 0.34, 12.27], [2.95, 6.34, 12.61], [2.94, 12.1, 12.66], [2.94, 17.48, 12.92], [0.98, 4.58, 13.14], [2.94, 3.06, 13.89], [0.98, 18.75, 13.93], [0.98, 10.61, 14.02], [2.94, 14.17, 14.2], [2.94, 7.15, 15.06], [2.94, 9.58, 15.3], [2.94, 20.08, 15.31], [0.98, 12.78, 15.46], [0.98, 5.74, 15.6], [0.98, 17.09, 15.97], [0.98, 1.9, 16.27], [2.94, 18.33, 17.31], [2.94, 3.14, 17.61], [2.94, 14.49, 17.97], [2.94, 7.45, 18.12], [0.98, 0.15, 18.27], [0.98, 10.65, 18.27], [0.98, 13.08, 18.52], [0.98, 6.06, 19.38], [2.94, 9.62, 19.56], [2.94, 1.48, 19.65], [0.98, 17.18, 19.68], [2.94, 15.57, 20.43], [0.98, 2.76, 20.61], [0.98, 8.13, 20.94], [0.98, 13.86, 20.98], [2.94, 19.99, 21.45], [2.94, 5.36, 21.49], [2.94, 10.72, 21.81], [0.98, 18.28, 22.0], [2.94, 16.68, 22.74], [0.98, 12.01, 22.78], [0.98, 3.87, 22.87], [2.94, 7.43, 23.05], [2.94, 0.41, 23.91], [2.94, 2.84, 24.15], [2.94, 13.33, 24.16], [0.98, 6.03, 24.31], [0.98, 19.36, 24.45], [0.98, 10.35, 24.82], [0.98, 15.52, 25.12], [2.94, 11.59, 26.16], [2.94, 16.76, 26.46], [2.94, 7.75, 26.82], [2.94, 0.71, 26.97], [0.98, 13.78, 27.12], [0.98, 3.91, 27.12], [0.98, 6.34, 27.37], [0.98, 19.68, 28.23], [2.94, 2.87, 28.41], [2.94, 15.1, 28.5], [0.98, 10.43, 28.53], [2.94, 8.91, 29.28], [0.98, 16.33, 29.56], [0.98, 1.36, 29.8], [0.98, 7.18, 29.8], [2.94, 13.16, 30.23], [2.94, 18.91, 30.35], [2.94, 3.99, 30.63], [0.98, 11.42, 30.97], [2.94, 9.9, 31.64], [0.97, 5.36, 31.48], [0.98, 17.49, 31.8], [2.94, 0.58, 31.89], [2.94, 14.05, 32.55], [2.94, 16.44, 33.11], [2.94, 6.39, 33.03], [0.98, 19.65, 33.24], [0.98, 12.78, 33.37], [0.97, 3.16, 33.4], [2.93, 4.4, 34.56], [2.92, 15.99, 59.57], [0.96, 14.86, 58.25], [0.95, 14.85, 55.46], [0.95, 12.59, 54.14], [0.95, 14.86, 50.98], [2.91, 13.73, 49.66], [2.91, 13.72, 46.87], [0.95, 14.85, 45.55], [2.91, 13.72, 42.4], [0.95, 12.6, 41.05], [2.91, 15.99, 38.25], [2.91, 13.73, 36.91], [0.96, 19.38, 59.57], [2.92, 18.25, 58.25], [2.91, 18.25, 55.46], [2.91, 15.98, 54.14], [2.91, 18.25, 50.98], [0.95, 17.12, 49.66], [0.95, 17.12, 46.87], [2.91, 18.25, 45.55], [0.95, 17.12, 42.4], [2.91, 15.99, 41.05], [0.95, 19.36, 38.23], [0.95, 17.11, 36.9], [2.92, 2.41, 59.57], [0.96, 1.28, 58.25], [0.95, 1.28, 55.46], [0.95, 19.38, 54.14], [0.95, 1.28, 50.98], [2.91, 0.15, 49.66], [2.91, 0.15, 46.87], [0.95, 1.28, 45.55], [2.91, 0.15, 42.4], [0.95, 19.38, 41.04], [2.92, 2.27, 38.39], [2.91, 0.15, 36.9], [0.96, 5.81, 59.57], [2.92, 4.68, 58.25], [2.91, 4.67, 55.46], [2.91, 2.41, 54.14], [2.91, 4.67, 50.98], [0.95, 3.54, 49.66], [0.95, 3.54, 46.87], [2.91, 4.67, 45.55], [0.95, 3.54, 42.4], [2.91, 2.4, 41.12], [0.95, 5.88, 38.36], [0.96, 3.52, 37.19], [2.92, 9.2, 59.57], [0.96, 8.07, 58.25], [0.95, 8.06, 55.46], [0.95, 5.8, 54.14], [0.95, 8.07, 50.98], [2.91, 6.94, 49.66], [2.91, 6.93, 46.87], [0.95, 8.06, 45.55], [2.91, 6.94, 42.4], [0.95, 5.82, 41.11], [2.91, 9.27, 38.27], [2.91, 6.95, 36.99], [0.96, 12.6, 59.57], [2.92, 11.47, 58.25], [2.91, 11.46, 55.46], [2.91, 9.2, 54.14], [2.91, 11.46, 50.98], [0.95, 10.33, 49.66], [0.95, 10.33, 46.87], [2.91, 11.46, 45.55], [0.95, 10.33, 42.4], [2.91, 9.21, 41.06], [0.95, 12.62, 38.24], [0.95, 10.34, 36.92]], "largest_force_eV_per_A": 0.061}, "notes_on_the_results": {"warnings": ["Alone, the slab of Bi₂In₄S₉ has states deep in its gap, as a face that isn't fully reconstructed does. Its bare levels, the dipole and the work may therefore be far from a real surface's, and so may the line-up where the crystals hardly bond.", "The comparison with measurements had no search of the whole zone, and took every spin–orbit shift from r²SCAN, so it doesn't test how the edges of Bi₂In₄S₉ are found here."]}, "run_times": ["structure search with the learned potential PET-MAD and D3 (162 atoms): 290 s on 16 vCPUs (AMD EPYC).", "r²SCAN+rVV10 potentials and edges of a bulk crystal in our DFT code, 2 runs (4 to 30 atoms): 8 to 28 s each on 16 vCPUs (AMD EPYC, Intel Xeon).", "HSE06 band edges of a bulk crystal in our DFT code (30 atoms): 12 s on 60 vCPUs (AMD EPYC).", "HSE06 band edges of a bulk crystal in our DFT code (4 atoms): 13 s on 16 vCPUs (AMD EPYC).", "r²SCAN+rVV10 relaxation of a slab in our DFT code, 3 runs (72 to 162 atoms): 119 to 678 s each on 16 vCPUs (Intel Xeon).", "r²SCAN+rVV10 single point of a slab in our DFT code (162 atoms): 297 s on 60 vCPUs (AMD EPYC).", "r²SCAN+rVV10 single point of a slab in our DFT code, 2 runs (72 to 90 atoms): 90 to 225 s each on 16 vCPUs (Intel Xeon).", "HSE06 band edges of Bi₂In₄S₉, at listed points and over the zone, in our DFT code (30 atoms): 33 s on 16 vCPUs (AMD EPYC).", "HSE06 band edges of Bi₂In₄S₉ over the zone, without and with spin–orbit coupling, each started from r²SCAN, in our DFT code (30 atoms): 1,197 s on 16 vCPUs (Intel Xeon).", "HSE06 band edges of InSe, at listed points and over the zone, in our DFT code (4 atoms): 20 s on 16 vCPUs (AMD EPYC)."]}